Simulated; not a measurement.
{"material": "Fm-3m ThN(100) on Pnma SrGd₂O₄(001)", "family": "metals on semiconductors and insulators", "design": {"substrate": "SrGd2O4", "film": "ThN", "fit": 1}, "method": "One abrupt interface between two stoichiometric slabs in vacuum, at 0 K, with the film strained to the substrate. Indices are on the axes of each space group's standard setting. Each crystal was relaxed beforehand in r²SCAN+rVV10 in VASP. The learned potential PET-MAD ranked its faces and endings, and with D3 chose the arrangement, and but for magnetic metals and some other magnets set the film's thinning and inner displacements and each slab's far face, which DFT holds as they are. r²SCAN+rVV10 in our DFT code (PAW, 480 eV, dipole correction) relaxed up to 6 Å on each side of the interface, and the same atoms of each slab alone, for up to three pairs of endings. The values are those of the pair with the highest work of separation less the cost of its two cuts, which is the potential's less what the bare slabs gain in DFT. Band edges are those of the unstrained bulk crystals in HSE06, plus any spin–orbit shift from r²SCAN in VASP, lined up by the atoms' potentials in each slab's middle, and followed to the interface along any field there.", "check_against_measurements": {"summary": "The barriers were compared with published measurements on 249 pairs, whatever face was measured and with a pair's two barriers related by its measured gap, and were 0.45 eV off for electrons and 0.53 for holes (root mean square), with the largest misses on wide gaps. Their differences between two substrates under one metal beat predicting none, though for electrons only narrowly without the gaps of over 5 eV, but those between two metals on one substrate didn't: they were 0.44 eV off against 0.38, though 70% of those measured at 0.2 eV or more had the right sign. The works were compared with those of 62 pairs, mostly from liquid drops on ceramics or glass and then raised by 28% (the median by which the solid metals' calculated surface energies exceed their liquids' measured surface tensions), and were 0.76 J/m² too high on average, most of all on nitrides, SiC and diamond, and their differences were worse than predicting none (1.04 against 0.54 J/m²). The dipole is unchecked. Where two metals' barriers were calculated to differ by 0.65 eV or more, the measured difference was typically a third of that, so a ranking of metals is the calculation's, and may not hold in real contacts. The 25 electron barriers that were calculated at 0.6 eV or less, with 1.5 eV or more for holes, were 0.5 eV too low on average. About a fifth of the library was added after this comparison: most of its magnets, ordered alloys and semimetals, every crystal of over 24 atoms, and those with Pr, Nd or a noble gas. Eleven electron barriers with those metals, seven of them Cr's, were then 0.77 eV off, or 0.43 without Cr on BN, which was 2.2 eV too low. Three more were stopped unfinished.", "properties": {"electron barrier": {"bar": "missed, with an error in a change of substrate of 0.63 eV, against a bar of 0.40 and 1.31 for predicting no change", "least_change_taken_as_resolved": "0.65 eV"}, "hole barrier": {"bar": "missed, with an error in a change of substrate of 0.80 eV, against a bar of 0.40 and 1.71 for predicting no change", "least_change_taken_as_resolved": "0.8 eV"}}, "failed": {"a barrier's change between two metals on one substrate": "an error of 0.44 eV, against a bar of 0.40 and 0.38 for predicting no change", "work of separation": "an error in a change of 1.04 J/m², against a bar of 0.45 and 0.54 for predicting no change"}}, "known_limit": "Against measurements of liquid metals on crystals with a gap, this method's works of separation did worse than predicting no change. They are those of ideal, clean faces, and can be many times the measured ones, above all on diamond, SiC and nitrides. Where our DFT code holds a lanthanide's 4f shell in the core, it uses pslibrary's PAW files with an added f projector. That projector was set by agreement with VASP, so a repeat in VASP isn't wholly independent.", "warnings": ["The 4f electrons of Gd are held in the core, as for a trivalent atom, by pslibrary's PAW files with an added f projector that was set by agreement with VASP.", "Only those faces of SrGd₂O₄ that have small cells were tried, so it may have one of lower energy.", "Nothing tests how far the two crystals would react in time, or whether this interface could be grown. Other faces, endings or oxygen contents can give very different values."], "caution": "Some of these results are doubtful; see the notes after them.", "substrate": {"formula": "SrGd2O4", "space_group": "Pnma", "lattice_lengths_A": [10.054, 3.45, 11.98], "face": "(001)", "cells_in_the_ending": 1, "outer_planes_before_relaxing": "O, O at 0.4 Å, Sr at 0.8 Å, Gd₂ at 1.3 Å", "on_the_relaxed_bare_face": "each element's outermost atom lies at a depth of 0.0 Å for O, 0.8 Å for Sr and 0.9 Å for Gd", "hse06_gap_eV": 5.09, "r2scan_rvv10_gap_without_spin_orbit_coupling_eV": 4.07, "spin_orbit_coupling_included": true, "bare_ionisation_energy_eV": 6.23, "bare_electron_affinity_eV": 1.14}, "film": {"formula": "ThN", "space_group": "Fm-3m", "lattice_lengths_A": [5.16, 5.16, 5.16], "face": "(100)", "cells_in_the_ending": 1, "outer_planes_before_relaxing": "ThN, ThN at 2.6 Å", "on_the_relaxed_bare_face": "each element's outermost atom lies at a depth of 0.0 Å for N and 0.0 Å for Th", "note": "The lattice lengths are the unstrained crystal's, and the bare levels the strained film's.", "bare_work_function_eV": 2.42}, "fit": "8 cells of ThN(100) on 3 of SrGd₂O₄(001), with [010] along [100], in 104.1 Å² and 248 atoms; the film is strained by +0.3% and −2.6% in the plane and +1.1% along its normal", "values": {"electron_barrier_eV": 0.55, "hole_barrier_eV": 4.54, "work_of_separation_J_per_m2": 1.0, "shortest_distance_across_A": 2.39, "interface_dipole_eV": 0.73}, "standard_errors": {}, "definitions": {"electron_barrier_eV": "The substrate's conduction edge less the Fermi level.", "hole_barrier_eV": "The Fermi level less the substrate's valence edge.", "work_of_separation_J_per_m2": "The energy to part the interface into two relaxed slabs, with the film still strained.", "shortest_distance_across_A": "The shortest distance between an atom of the substrate and one of the film.", "interface_dipole_eV": "How far joining raises the film's levels against the substrate's, from where a common vacuum level puts them."}, "search": ["the learned potential PET-MAD, with D3's dispersion, relaxed 32 placings, and has a work of separation of 1.25 J/m² for this one", "SrGd₂O₄ ends, before relaxing and in one cell of its face, in O, O at 0.4 Å, Sr at 0.8 Å, Gd₂ at 1.3 Å", "ThN ends, before relaxing and in one cell of its face, in ThN, ThN at 2.6 Å", "the potential has no spin, and was given Y in place of Gd"], "other_endings": [], "bonding": "shortest distance across 2.39 Å (Th–O, the film's atom first); contacts within 1.17 times their covalent radii and 0.7 Å of both atoms' shortest: Th–O 3.8 per nm² at 2.39–2.65 Å, N–Gd 1.0 per nm² at 2.83 Å, N–Sr 1.9 per nm² at 3.07–3.10 Å, Th–Sr 2.9 per nm² at 3.49–3.73 Å, Th–Gd 1.9 per nm² at 3.73 Å", "structure": {"cell_A": [[0.0, 10.054, 0.0], [-10.351, 0.0, 0.0], [0.0, 0.0, 50.4]], "symbols": "O O Sr Gd Gd O O O O Gd Gd Sr O O O O Sr Gd Gd O O O O Gd Gd Sr O O O O Sr Gd Gd O O O O Gd Gd Sr O O O O Sr Gd Gd O O O O Gd Gd Sr O O O O Sr Gd Gd O O O O Gd Gd Sr O O O O Sr Gd Gd O O O O Gd Gd Sr O O O O Sr Gd Gd O O O O Gd Gd Sr O O O O Sr Gd Gd O O O O Gd Gd Sr O O O O Sr Gd Gd O O O O Gd Gd Sr O O O O Sr Gd Gd O O O O Gd Gd Sr O O O O Sr Gd Gd O O O O Gd Gd Sr O O O O Sr Gd Gd O O O O Gd Gd Sr O O Th N Th N Th N Th N Th N Th N Th N Th N Th N Th N Th N Th N Th N Th N Th N Th N Th N Th N Th N Th N Th N Th N Th N Th N Th N Th N Th N Th N Th N Th N Th N Th N Th N Th N Th N Th N Th N Th N Th N Th N", "substrate_atoms": 168, "positions_from_the_learned_potential_A": [[-6.04, 5.3, 7.62], [-4.31, 2.18, 8.25], [-6.04, 7.5, 8.38], [-4.31, 4.38, 8.55], [-6.04, 0.98, 8.75], [-4.31, 9.36, 8.84], [-4.31, 6.48, 9.86], [-6.04, 3.81, 10.23], [-6.04, 0.71, 10.88], [-4.31, 9.22, 11.27], [-6.04, 5.78, 11.31], [-4.31, 2.59, 11.65], [-6.04, 7.95, 12.07], [-4.31, 5.13, 12.51], [-4.31, 0.11, 13.31], [-6.04, 2.87, 13.75], [-4.31, 7.54, 14.12], [-6.04, 0.75, 14.56], [-4.31, 4.19, 14.58], [-6.04, 5.76, 14.95], [-6.04, 8.74, 15.69], [-4.31, 1.31, 16.12], [-4.31, 4.3, 16.86], [-6.04, 5.86, 17.23], [-4.31, 9.31, 17.25], [-6.04, 2.51, 17.7], [-4.31, 7.18, 18.06], [-6.04, 9.95, 18.5], [-6.04, 4.92, 19.3], [-4.31, 2.15, 19.74], [-6.04, 7.54, 20.11], [-4.31, 4.28, 20.55], [-6.04, 0.83, 20.57], [-4.31, 9.33, 20.94], [-4.31, 6.34, 21.68], [-6.04, 3.72, 22.11], [-6.04, 0.73, 22.85], [-4.31, 9.22, 23.22], [-6.04, 5.77, 23.24], [-4.31, 2.51, 23.69], [-6.04, 7.9, 24.05], [-4.31, 5.13, 24.49], [-4.28, 0.09, 25.28], [-6.04, 2.89, 25.82], [-4.32, 7.54, 26.04], [-6.04, 0.71, 26.42], [-4.32, 4.23, 26.53], [-6.04, 5.74, 27.0], [-6.04, 8.77, 27.56], [-4.34, 1.24, 28.03], [-4.28, 4.28, 28.84], [-6.03, 5.79, 29.21], [-4.32, 9.2, 29.1], [-6.04, 2.35, 29.32], [-4.32, 7.05, 29.8], [-6.05, 9.54, 30.4], [-2.59, 5.3, 7.62], [-0.86, 2.18, 8.25], [-2.59, 7.5, 8.38], [-0.86, 4.38, 8.55], [-2.59, 0.98, 8.75], [-0.86, 9.36, 8.84], [-0.86, 6.48, 9.86], [-2.59, 3.81, 10.23], [-2.59, 0.71, 10.88], [-0.86, 9.22, 11.27], [-2.59, 5.78, 11.31], [-0.86, 2.59, 11.65], [-2.59, 7.95, 12.07], [-0.86, 5.13, 12.51], [-0.86, 0.11, 13.31], [-2.59, 2.87, 13.75], [-0.86, 7.54, 14.12], [-2.59, 0.75, 14.56], [-0.86, 4.19, 14.58], [-2.59, 5.76, 14.95], [-2.59, 8.74, 15.69], [-0.86, 1.31, 16.12], [-0.86, 4.3, 16.86], [-2.59, 5.86, 17.23], [-0.86, 9.31, 17.25], [-2.59, 2.51, 17.7], [-0.86, 7.18, 18.06], [-2.59, 9.95, 18.5], [-2.59, 4.92, 19.3], [-0.86, 2.15, 19.74], [-2.59, 7.54, 20.11], [-0.86, 4.28, 20.55], [-2.59, 0.83, 20.57], [-0.86, 9.33, 20.94], [-0.86, 6.34, 21.68], [-2.59, 3.72, 22.11], [-2.59, 0.73, 22.85], [-0.86, 9.22, 23.22], [-2.59, 5.77, 23.24], [-0.86, 2.51, 23.69], [-2.59, 7.9, 24.05], [-0.86, 5.13, 24.49], [-0.87, 0.1, 25.31], [-2.59, 2.89, 25.83], [-0.86, 7.58, 26.04], [-2.59, 0.75, 26.49], [-0.86, 4.23, 26.52], [-2.59, 5.79, 26.89], [-2.54, 8.73, 27.69], [-0.86, 1.36, 28.05], [-0.87, 4.42, 28.88], [-2.55, 6.06, 29.03], [-0.86, 9.45, 29.18], [-2.63, 2.55, 29.48], [-0.86, 7.32, 29.95], [-2.72, 0.18, 30.3], [-9.49, 5.3, 7.62], [-7.76, 2.18, 8.25], [-9.49, 7.5, 8.38], [-7.76, 4.38, 8.55], [-9.49, 0.98, 8.75], [-7.76, 9.36, 8.84], [-7.76, 6.48, 9.86], [-9.49, 3.81, 10.23], [-9.49, 0.71, 10.88], [-7.76, 9.22, 11.27], [-9.49, 5.78, 11.31], [-7.76, 2.59, 11.65], [-9.49, 7.95, 12.07], [-7.76, 5.13, 12.51], [-7.76, 0.11, 13.31], [-9.49, 2.87, 13.75], [-7.76, 7.54, 14.12], [-9.49, 0.75, 14.56], [-7.76, 4.19, 14.58], [-9.49, 5.76, 14.95], [-9.49, 8.74, 15.69], [-7.76, 1.31, 16.12], [-7.76, 4.3, 16.86], [-9.49, 5.86, 17.23], [-7.76, 9.31, 17.25], [-9.49, 2.51, 17.7], [-7.76, 7.18, 18.06], [-9.49, 9.95, 18.5], [-9.49, 4.92, 19.3], [-7.76, 2.15, 19.74], [-9.49, 7.54, 20.11], [-7.76, 4.28, 20.55], [-9.49, 0.83, 20.57], [-7.76, 9.33, 20.94], [-7.76, 6.34, 21.68], [-9.49, 3.72, 22.11], [-9.49, 0.73, 22.85], [-7.76, 9.22, 23.22], [-9.49, 5.77, 23.24], [-7.76, 2.51, 23.69], [-9.49, 7.9, 24.05], [-7.76, 5.13, 24.49], [-7.79, 0.09, 25.28], [-9.49, 2.89, 25.83], [-7.76, 7.53, 26.04], [-9.49, 0.75, 26.49], [-7.76, 4.23, 26.53], [-9.5, 5.78, 26.9], [-9.55, 8.74, 27.69], [-7.73, 1.24, 28.02], [-7.8, 4.27, 28.84], [-9.53, 6.04, 29.04], [-7.76, 9.19, 29.1], [-9.44, 2.54, 29.47], [-7.75, 7.04, 29.78], [-9.35, 0.17, 30.3], [-6.0, 8.07, 42.78], [-3.41, 8.07, 42.7], [-3.41, 8.07, 40.23], [-6.0, 8.07, 40.38], [-6.0, 8.07, 37.71], [-3.42, 8.07, 37.71], [-3.43, 8.07, 35.17], [-6.0, 8.09, 34.98], [-6.01, 8.2, 32.4], [-3.38, 8.07, 32.75], [-6.0, 3.04, 42.78], [-3.41, 3.04, 42.7], [-3.41, 3.04, 40.23], [-6.0, 3.04, 40.38], [-6.0, 3.04, 37.71], [-3.42, 3.04, 37.71], [-3.42, 3.04, 35.19], [-6.0, 3.03, 35.15], [-5.99, 3.04, 32.79], [-3.37, 3.02, 32.5], [-3.41, 5.55, 42.78], [-0.83, 5.56, 42.7], [-0.82, 5.55, 40.23], [-3.41, 5.56, 40.38], [-3.41, 5.56, 37.71], [-0.83, 5.56, 37.71], [-0.82, 5.58, 35.2], [-3.41, 5.57, 35.02], [-3.53, 5.55, 32.61], [-0.84, 5.58, 32.72], [-0.82, 8.07, 42.78], [-8.59, 8.07, 42.7], [-8.59, 8.07, 40.23], [-0.82, 8.07, 40.38], [-0.83, 8.07, 37.71], [-8.59, 8.07, 37.71], [-8.57, 8.07, 35.17], [-0.83, 8.05, 34.99], [-0.83, 7.93, 32.48], [-8.58, 8.08, 32.74], [-3.41, 0.52, 42.78], [-0.83, 0.53, 42.7], [-0.82, 0.52, 40.23], [-3.41, 0.53, 40.38], [-3.41, 0.53, 37.71], [-0.83, 0.53, 37.71], [-0.82, 0.48, 35.2], [-3.4, 0.53, 35.08], [-3.31, 0.52, 32.54], [-0.82, 0.49, 32.82], [-0.82, 3.04, 42.78], [-8.59, 3.04, 42.7], [-8.59, 3.04, 40.23], [-0.82, 3.04, 40.38], [-0.83, 3.04, 37.71], [-8.59, 3.04, 37.71], [-8.58, 3.04, 35.18], [-0.83, 3.02, 35.1], [-0.82, 3.15, 32.76], [-8.65, 3.02, 32.51], [-8.58, 5.55, 42.78], [-6.0, 5.56, 42.7], [-6.0, 5.55, 40.23], [-8.59, 5.56, 40.38], [-8.59, 5.56, 37.71], [-6.0, 5.56, 37.71], [-6.0, 5.59, 35.15], [-8.59, 5.57, 35.02], [-8.47, 5.55, 32.61], [-6.0, 5.67, 32.5], [-8.58, 0.52, 42.78], [-6.0, 0.53, 42.7], [-6.0, 0.52, 40.23], [-8.59, 0.53, 40.38], [-8.59, 0.53, 37.71], [-6.0, 0.53, 37.71], [-6.0, 0.49, 35.22], [-8.6, 0.53, 35.06], [-8.69, 0.52, 32.52], [-5.97, 0.65, 32.89]], "relaxed_positions_A": [[-6.04, 5.3, 7.62], [-4.31, 2.18, 8.25], [-6.04, 7.5, 8.38], [-4.31, 4.38, 8.55], [-6.04, 0.98, 8.75], [-4.31, 9.36, 8.84], [-4.31, 6.48, 9.86], [-6.04, 3.81, 10.23], [-6.04, 0.71, 10.88], [-4.31, 9.22, 11.27], [-6.04, 5.78, 11.31], [-4.31, 2.59, 11.65], [-6.04, 7.95, 12.07], [-4.31, 5.13, 12.51], [-4.31, 0.11, 13.31], [-6.04, 2.87, 13.75], [-4.31, 7.54, 14.12], [-6.04, 0.75, 14.56], [-4.31, 4.19, 14.58], [-6.04, 5.76, 14.95], [-6.04, 8.74, 15.69], [-4.31, 1.31, 16.12], [-4.31, 4.3, 16.86], [-6.04, 5.86, 17.23], [-4.31, 9.31, 17.25], [-6.04, 2.51, 17.7], [-4.31, 7.18, 18.06], [-6.04, 9.95, 18.5], [-6.04, 4.92, 19.3], [-4.31, 2.15, 19.74], [-6.04, 7.54, 20.11], [-4.31, 4.28, 20.55], [-6.04, 0.83, 20.57], [-4.31, 9.33, 20.94], [-4.31, 6.34, 21.68], [-6.04, 3.72, 22.11], [-6.04, 0.73, 22.85], [-4.31, 9.22, 23.22], [-6.04, 5.77, 23.24], [-4.31, 2.51, 23.69], [-6.04, 7.9, 24.05], [-4.31, 5.13, 24.49], [-4.27, 0.12, 25.25], [-6.04, 2.9, 25.71], [-4.33, 7.52, 26.08], [-6.04, 0.73, 26.43], [-4.33, 4.21, 26.59], [-6.04, 5.74, 27.04], [-6.04, 8.78, 27.54], [-4.36, 1.31, 28.02], [-4.3, 4.25, 28.91], [-6.03, 5.75, 29.43], [-4.32, 9.22, 29.13], [-6.04, 2.28, 29.45], [-4.32, 7.1, 29.84], [-6.04, 9.73, 30.4], [-2.59, 5.3, 7.62], [-0.86, 2.18, 8.25], [-2.59, 7.5, 8.38], [-0.86, 4.38, 8.55], [-2.59, 0.98, 8.75], [-0.86, 9.36, 8.84], [-0.86, 6.48, 9.86], [-2.59, 3.81, 10.23], [-2.59, 0.71, 10.88], [-0.86, 9.22, 11.27], [-2.59, 5.78, 11.31], [-0.86, 2.59, 11.65], [-2.59, 7.95, 12.07], [-0.86, 5.13, 12.51], [-0.86, 0.11, 13.31], [-2.59, 2.87, 13.75], [-0.86, 7.54, 14.12], [-2.59, 0.75, 14.56], [-0.86, 4.19, 14.58], [-2.59, 5.76, 14.95], [-2.59, 8.74, 15.69], [-0.86, 1.31, 16.12], [-0.86, 4.3, 16.86], [-2.59, 5.86, 17.23], [-0.86, 9.31, 17.25], [-2.59, 2.51, 17.7], [-0.86, 7.18, 18.06], [-2.59, 9.95, 18.5], [-2.59, 4.92, 19.3], [-0.86, 2.15, 19.74], [-2.59, 7.54, 20.11], [-0.86, 4.28, 20.55], [-2.59, 0.83, 20.57], [-0.86, 9.33, 20.94], [-0.86, 6.34, 21.68], [-2.59, 3.72, 22.11], [-2.59, 0.73, 22.85], [-0.86, 9.22, 23.22], [-2.59, 5.77, 23.24], [-0.86, 2.51, 23.69], [-2.59, 7.9, 24.05], [-0.86, 5.13, 24.49], [-0.86, 0.12, 25.28], [-2.59, 2.89, 25.74], [-0.86, 7.58, 26.1], [-2.58, 0.77, 26.53], [-0.86, 4.2, 26.56], [-2.6, 5.78, 26.93], [-2.52, 8.76, 27.68], [-0.86, 1.41, 28.06], [-0.87, 4.39, 28.86], [-2.54, 6.03, 29.14], [-0.86, 9.5, 29.28], [-2.64, 2.6, 29.61], [-0.86, 7.33, 29.99], [-2.73, 0.23, 30.33], [-9.49, 5.3, 7.62], [-7.76, 2.18, 8.25], [-9.49, 7.5, 8.38], [-7.76, 4.38, 8.55], [-9.49, 0.98, 8.75], [-7.76, 9.36, 8.84], [-7.76, 6.48, 9.86], [-9.49, 3.81, 10.23], [-9.49, 0.71, 10.88], [-7.76, 9.22, 11.27], [-9.49, 5.78, 11.31], [-7.76, 2.59, 11.65], [-9.49, 7.95, 12.07], [-7.76, 5.13, 12.51], [-7.76, 0.11, 13.31], [-9.49, 2.87, 13.75], [-7.76, 7.54, 14.12], [-9.49, 0.75, 14.56], [-7.76, 4.19, 14.58], [-9.49, 5.76, 14.95], [-9.49, 8.74, 15.69], [-7.76, 1.31, 16.12], [-7.76, 4.3, 16.86], [-9.49, 5.86, 17.23], [-7.76, 9.31, 17.25], [-9.49, 2.51, 17.7], [-7.76, 7.18, 18.06], [-9.49, 9.95, 18.5], [-9.49, 4.92, 19.3], [-7.76, 2.15, 19.74], [-9.49, 7.54, 20.11], [-7.76, 4.28, 20.55], [-9.49, 0.83, 20.57], [-7.76, 9.33, 20.94], [-7.76, 6.34, 21.68], [-9.49, 3.72, 22.11], [-9.49, 0.73, 22.85], [-7.76, 9.22, 23.22], [-9.49, 5.77, 23.24], [-7.76, 2.51, 23.69], [-9.49, 7.9, 24.05], [-7.76, 5.13, 24.49], [-7.8, 0.12, 25.25], [-9.48, 2.9, 25.74], [-7.75, 7.51, 26.09], [-9.49, 0.77, 26.52], [-7.74, 4.21, 26.59], [-9.47, 5.77, 26.94], [-9.55, 8.76, 27.67], [-7.72, 1.31, 28.02], [-7.76, 4.24, 28.91], [-9.54, 6.01, 29.16], [-7.76, 9.21, 29.13], [-9.43, 2.59, 29.6], [-7.75, 7.09, 29.83], [-9.33, 0.23, 30.32], [-6.0, 8.05, 42.92], [-3.42, 8.05, 42.84], [-3.42, 8.05, 40.38], [-6.01, 8.05, 40.52], [-6.01, 8.05, 37.85], [-3.42, 8.05, 37.85], [-3.45, 8.05, 35.29], [-6.01, 8.06, 35.03], [-6.01, 8.2, 32.46], [-3.44, 8.12, 32.84], [-6.0, 3.02, 42.92], [-3.42, 3.03, 42.84], [-3.42, 3.02, 40.38], [-6.01, 3.02, 40.52], [-6.01, 3.03, 37.85], [-3.42, 3.03, 37.85], [-3.41, 3.04, 35.27], [-6.01, 2.96, 35.28], [-6.01, 3.06, 32.85], [-3.43, 3.02, 32.54], [-3.42, 5.53, 42.92], [-0.83, 5.54, 42.84], [-0.83, 5.53, 40.38], [-3.42, 5.54, 40.52], [-3.42, 5.54, 37.85], [-0.84, 5.54, 37.85], [-0.84, 5.54, 35.31], [-3.39, 5.57, 35.23], [-3.57, 5.53, 32.7], [-0.86, 5.63, 32.88], [-0.83, 8.05, 42.92], [-8.6, 8.05, 42.84], [-8.59, 8.05, 40.38], [-0.83, 8.05, 40.52], [-0.83, 8.05, 37.85], [-8.6, 8.05, 37.85], [-8.57, 8.05, 35.29], [-0.84, 8.04, 35.09], [-0.84, 7.93, 32.57], [-8.56, 8.12, 32.84], [-3.42, 0.51, 42.92], [-0.83, 0.51, 42.84], [-0.83, 0.51, 40.38], [-3.42, 0.51, 40.52], [-3.42, 0.51, 37.85], [-0.84, 0.51, 37.85], [-0.84, 0.51, 35.29], [-3.41, 0.5, 35.18], [-3.32, 0.53, 32.62], [-0.83, 0.32, 32.88], [-0.83, 3.02, 42.92], [-8.6, 3.03, 42.84], [-8.59, 3.02, 40.38], [-0.83, 3.02, 40.52], [-0.83, 3.03, 37.85], [-8.6, 3.03, 37.85], [-8.61, 3.04, 35.27], [-0.83, 3.0, 35.28], [-0.84, 3.22, 32.81], [-8.6, 3.0, 32.56], [-8.59, 5.53, 42.92], [-6.01, 5.54, 42.84], [-6.01, 5.53, 40.38], [-8.6, 5.54, 40.52], [-8.6, 5.54, 37.85], [-6.01, 5.54, 37.85], [-6.01, 5.54, 35.22], [-8.63, 5.57, 35.24], [-8.46, 5.53, 32.7], [-6.02, 5.6, 32.26], [-8.59, 0.51, 42.92], [-6.01, 0.51, 42.84], [-6.01, 0.51, 40.38], [-8.6, 0.51, 40.52], [-8.6, 0.51, 37.85], [-6.01, 0.51, 37.85], [-6.01, 0.49, 35.34], [-8.61, 0.5, 35.16], [-8.7, 0.53, 32.61], [-5.99, 0.56, 33.01]], "largest_force_eV_per_A": 0.064}, "notes_on_the_results": {"warnings": ["The slab of SrGd₂O₄ carries a field, by which its levels are put 0.27 eV lower at the interface than in its middle. The values are less sure for that."]}, "run_times": ["structure search with the learned potential PET-MAD and D3 (248 atoms): 197 s on 16 vCPUs (Intel Xeon).", "r²SCAN+rVV10 potentials and edges of a bulk crystal in our DFT code (28 atoms): 7 s on 16 vCPUs (AMD EPYC).", "HSE06 band edges of a bulk crystal in our DFT code (28 atoms): 85 s on 60 vCPUs (AMD EPYC).", "r²SCAN+rVV10 relaxation of a slab in our DFT code, 4 runs (80 to 248 atoms): 933 to 10,959 s each on 16 vCPUs (Intel Xeon).", "r²SCAN+rVV10 single point of a slab in our DFT code (248 atoms): 5,962 s on 60 vCPUs (Intel Xeon).", "r²SCAN+rVV10 single point of a slab in our DFT code, 2 runs (80 to 168 atoms): 963 to 2,642 s each on 16 vCPUs (Intel Xeon)."]}